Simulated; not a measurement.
{"subject": "Segregation of Ni to the Σ13 (31-40)[0001] symmetric tilt boundary of Ru (hcp)", "series": ["Guests at the Σ13 (31-40)[0001] symmetric tilt boundary of Ru (hcp), in which the guest changes", "Ni at the grain boundaries of Ru (hcp), in which the boundary changes", "Ni at the Σ13 (31-40)[0001] symmetric tilt boundary of hcp metals, in which the host changes"], "method": "Plane-wave PAW r²SCAN, at a cutoff of 480 eV, with no spin–orbit coupling, zero-point energy or entropy. The periodic cell has 144 sites and one guest for every 0.83 nm² of the boundary, 8.5 Å from its images. Its size is fixed, and its second boundary, whose atoms are held, is 12.0 Å away. The learned potential PET-MAD proposed forms at the boundary from 26 starts. r²SCAN relaxed 7 of those forms, mostly the likeliest to be lowest. The perfect crystal, in a cell of 96 sites, was searched likewise. The starts had the guest both on sites and in holes, and an atom that it replaces goes to the perfect crystal. A guest beside a vacancy wasn't tried, and a large one may lie lower there. Relaxations ran to 0.015 eV/Å, looser than the program's default, on 5 k-points with a Gaussian smearing of 0.25 eV. Each energy is a single point on 30 k-points, at a smearing of 0.15 eV, with a search for lower electronic states, extrapolated to no smearing. In those the program solves a few k-points and interpolates to the rest, which isn't its default, and the search's trials take a coarser mesh. The other cells' meshes are about as dense. The other methods are such single points on r²SCAN's lowest structures, scaled to their own volume of Ru: PBEsol (360 eV, lengths × 0.9954) and RPBE (360 eV, lengths × 1.0116). Neighbours are an element's atoms up to 1.25 times as far as its nearest. A segregation energy is a form's energy less that of the guest's lowest form in the perfect crystal, so a negative one means that the boundary binds it. Whether the guest would dissolve or precipitate isn't tested.", "known_errors": "In our tests on 14 cases in metals, twice the area moved the lowest segregation energy by 0.04 eV on average (6% of the mean size, and at most 0.20 eV), and the change in the work of separation by 0.05 eV on average (5% of the mean size, and at most 0.39 eV). Harder searches on other potentials found a form over 0.05 eV lower, in the bulk or at the boundary, in none of 40 random cases, and on the faces in 1 of 40.", "lab_check": "This sort missed its lab check, of segregation energies in metals. Differences between guests' enthalpies in one metal were off by 0.43 eV, or 139% of their measured size. The median of three of our higher-energy boundaries stood for a polycrystal. Ours is the lowest site's energy at 0 K, while a measurement is made hot, and averages over many sites.", "clean_boundary": {"method": "r²SCAN", "crystal": "hcp", "sigma": 13, "disorientation_deg": 27.8, "work_of_separation_J_m2": 5.06, "roomiest_hole_radius_A": 1.99, "roomiest_hole_radius_in_the_bulk_A": 1.89, "repeat_in_coincidence_cells": 1, "found_by": "A search of 13,219 trials on interatomic potentials, ranked by the learned PET-MAD, varied the grains' slide, the boundary's number of atoms and its repeat, at the crystal's composition. r²SCAN relaxed the lowest candidates, and this is the lowest of those that ended soundly, or the simplest that ties with it."}, "in_the_perfect_crystal": [{"form": "in place of Ru", "r²SCAN": {"site_without_the_guest": {"neighbours": "12 Ru at a mean 2.67 Å", "Voronoi_volume_A3": 13.5}, "guest_to_neighbours_A": {"Ru": [2.63, 2.63, 2.63, 2.63, 2.63, 2.63, 2.69, 2.69, 2.69, 2.69, 2.69, 2.7]}, "guest_Voronoi_volume_A3": 13.3, "largest_move_of_the_host_A": 0.02, "guest_Bader_charge_e": 0.01, "guest_Hirshfeld_moment_muB": 0.0}, "PBEsol": {"guest_Hirshfeld_moment_muB": 0.0}, "RPBE": {"guest_Hirshfeld_moment_muB": 0.0}}], "at_the_boundary": [{"form": "in place of Ru, 0.6 Å from the plane", "such_places_per_nm2": 4.81, "r²SCAN": {"site_without_the_guest": {"neighbours": "9 Ru at a mean 2.60 Å", "Voronoi_volume_A3": 13.9}, "guest_to_neighbours_A": {"Ru": [2.38, 2.48, 2.49, 2.54, 2.54, 2.56, 2.58, 2.58, 2.62]}, "guest_Voronoi_volume_A3": 13.2, "largest_move_of_the_host_A": 0.16, "guest_Bader_charge_e": -0.01, "guest_Hirshfeld_moment_muB": 0.0, "segregation_energy_eV": -0.63}, "PBEsol": {"guest_Hirshfeld_moment_muB": 0.0}, "RPBE": {"guest_Hirshfeld_moment_muB": 0.0}}, {"form": "in place of Ru, 1.8 Å from the plane (the tightest site)", "such_places_per_nm2": 4.81, "r²SCAN": {"site_without_the_guest": {"neighbours": "11 Ru at a mean 2.64 Å", "Voronoi_volume_A3": 13.3}, "guest_to_neighbours_A": {"Ru": [2.37, 2.54, 2.55, 2.55, 2.57, 2.58, 2.7, 2.71, 2.73, 2.73, 2.78]}, "guest_Voronoi_volume_A3": 13.0, "largest_move_of_the_host_A": 0.07, "guest_Bader_charge_e": 0.0, "guest_Hirshfeld_moment_muB": 0.0, "segregation_energy_eV": -0.32}}, {"form": "in place of Ru, 0.9 Å from the plane", "such_places_per_nm2": 4.81, "r²SCAN": {"site_without_the_guest": {"neighbours": "11 Ru at a mean 2.75 Å", "Voronoi_volume_A3": 14.9}, "guest_to_neighbours_A": {"Ru": [2.47, 2.57, 2.58, 2.68, 2.68, 2.74, 2.75, 2.8, 2.89, 2.89, 2.91]}, "guest_Voronoi_volume_A3": 14.6, "largest_move_of_the_host_A": 0.07, "guest_Bader_charge_e": 0.01, "guest_Hirshfeld_moment_muB": 0.0, "segregation_energy_eV": -0.27}}, {"form": "in place of Ru, 3.2 Å from the plane", "such_places_per_nm2": 4.81, "r²SCAN": {"site_without_the_guest": {"neighbours": "12 Ru at a mean 2.67 Å", "Voronoi_volume_A3": 13.4}, "guest_to_neighbours_A": {"Ru": [2.57, 2.57, 2.62, 2.62, 2.62, 2.63, 2.63, 2.64, 2.65, 2.68, 2.75, 2.94]}, "guest_Voronoi_volume_A3": 13.2, "largest_move_of_the_host_A": 0.04, "guest_Bader_charge_e": 0.01, "guest_Hirshfeld_moment_muB": 0.0, "segregation_energy_eV": -0.19}}, {"form": "in place of Ru, 3.0 Å from the plane", "such_places_per_nm2": 4.81, "r²SCAN": {"site_without_the_guest": {"neighbours": "12 Ru at a mean 2.67 Å", "Voronoi_volume_A3": 13.4}, "guest_to_neighbours_A": {"Ru": [2.52, 2.61, 2.61, 2.62, 2.63, 2.63, 2.63, 2.63, 2.66, 2.66, 2.79, 2.9]}, "guest_Voronoi_volume_A3": 13.1, "largest_move_of_the_host_A": 0.07, "guest_Bader_charge_e": 0.0, "guest_Hirshfeld_moment_muB": 0.0, "segregation_energy_eV": -0.14}}, {"form": "in place of Ru, 2.5 Å from the plane", "such_places_per_nm2": 4.81, "r²SCAN": {"site_without_the_guest": {"neighbours": "11 Ru at a mean 2.68 Å", "Voronoi_volume_A3": 14.3}, "guest_to_neighbours_A": {"Ru": [2.58, 2.62, 2.62, 2.63, 2.63, 2.65, 2.68, 2.71, 2.73, 2.73, 2.73]}, "guest_Voronoi_volume_A3": 14.1, "largest_move_of_the_host_A": 0.07, "guest_Bader_charge_e": 0.04, "guest_Hirshfeld_moment_muB": 0.0, "segregation_energy_eV": -0.09}}, {"form": "in place of Ru, 1.0 Å from the plane (the roomiest site)", "such_places_per_nm2": 4.81, "r²SCAN": {"site_without_the_guest": {"neighbours": "13 Ru at a mean 2.85 Å", "Voronoi_volume_A3": 15.9}, "guest_to_neighbours_A": {"Ru": [2.65, 2.68, 2.68, 2.7, 2.7, 2.75, 2.78, 2.83, 2.87, 2.93, 2.93, 3.19, 3.19]}, "guest_Voronoi_volume_A3": 15.7, "largest_move_of_the_host_A": 0.04, "guest_Bader_charge_e": 0.07, "guest_Hirshfeld_moment_muB": 0.0, "segregation_energy_eV": -0.06}}], "lowest_form": {"segregation_energy_eV": {"r²SCAN": -0.63, "PBEsol": -0.66, "RPBE": -0.55}, "agreement": "The methods agree on the sign. In r²SCAN, PBEsol and RPBE the boundary binds the guest. They span 0.11 eV, or 17% of the largest."}, "cohesion": {"method": "The cell is parted at the weakest cut that was found for the clean boundary (others may be as weak) by 13 Å of vacuum, with a dipole correction, and relaxed. The change in the work of separation is the guest's energy on the faces less that in its lowest form at the boundary (Rice and Wang's measure), so a positive one strengthens it and a negative one embrittles it. This is ideal brittle parting, with no plasticity, and it matters only as far as the guest gathers there. r²SCAN relaxed 3 of the potential's forms on the faces.", "lab_check": "This sort passed its lab check, of the sign of a guest's effect on cohesion in metals. Most of those measurements are loose, and the size of the change is unchecked.", "doubts": ["Some of these results are doubtful; see the notes after them."], "with_the_guest_in_its_lowest_form_on_or_just_under_either_face": {"form": "added, 0.3 Å beyond the outermost plane of a face", "r²SCAN": {"guest_to_neighbours_A": {"Ru": [2.46, 2.51, 2.51, 2.57, 2.58, 2.6, 2.6]}, "largest_move_of_the_host_A": 0.09, "guest_Bader_charge_e": -0.04, "guest_Hirshfeld_moment_muB": 0.37, "change_in_work_function_eV": 0.14, "segregation_energy_eV": -0.93}, "PBEsol": {"guest_Hirshfeld_moment_muB": 0.0}, "RPBE": {"guest_Hirshfeld_moment_muB": 0.01}, "change_in_work_of_separation_eV_per_guest": {"r²SCAN": -0.3, "PBEsol": -0.36, "RPBE": -0.34}, "at_this_coverage": {"r²SCAN": {"J_m2": -0.06, "percent_of_the_clean_work": -1.1}}, "agreement": "The methods agree on the sign. In r²SCAN, PBEsol and RPBE it lowers the work of separation of the boundary. They span 0.06 eV, or 17% of the largest."}, "with_the_guest_left_where_that_cut_finds_it": {"form": "in place of Ru, in the outermost plane of a face", "r²SCAN": {"site_without_the_guest": {"neighbours": "5 Ru at a mean 2.56 Å"}, "guest_to_neighbours_A": {"Ru": [2.43, 2.46, 2.56, 2.56, 2.63]}, "largest_move_of_the_host_A": 0.05, "guest_Bader_charge_e": 0.02, "guest_Hirshfeld_moment_muB": 0.57, "change_in_work_function_eV": 0.06, "segregation_energy_eV": -0.7}, "PBEsol": {"guest_Hirshfeld_moment_muB": 0.0}, "RPBE": {"guest_Hirshfeld_moment_muB": 0.05}, "change_in_work_of_separation_eV_per_guest": {"r²SCAN": -0.08, "PBEsol": -0.1, "RPBE": -0.14}, "at_this_coverage": {"r²SCAN": {"J_m2": -0.02, "percent_of_the_clean_work": -0.3}}, "agreement": "The methods agree on the sign. In r²SCAN, PBEsol and RPBE it lowers the work of this parting, which isn't the easiest. They span 0.06 eV, or 43% of the largest."}, "notes_on_the_results": {"doubts": ["In r²SCAN and RPBE, on the faces, the cell without the guest is magnetic, which may be an artefact."]}}, "structure": {"about": "The lowest form at the boundary, relaxed in r²SCAN, in Å, from the guest outwards. The boundary is normal to z.", "cell": [[8.525, 0.0, 0.0], [4.262, 9.75, 0.0], [0.0, 0.0, 23.99]], "atoms": "Ni 0.00 0.00 0.00; Ru 0.00 0.50 2.33; Ru 0.00 0.78 -2.36; Ru 0.00 -1.91 -1.60; Ru 2.14 -0.37 -1.32; Ru -2.14 -0.37 -1.32; Ru 0.00 2.55 -0.13; Ru 2.14 -0.70 1.26; Ru -2.14 -0.70 1.26; Ru 0.00 -2.17 1.46; Ru 2.15 1.96 1.62; Ru -2.15 1.96 1.62; Ru 2.12 2.23 -1.82; Ru -2.12 2.23 -1.82; Ru 2.14 -3.00 -0.33; Ru -2.14 -3.00 -0.33; Ru 0.00 3.06 2.82; Ru 4.26 0.21 0.04; Ru 0.00 -1.12 -4.22; Ru 2.12 0.08 3.83; Ru -2.13 0.08 3.83; Ru 0.00 -1.41 4.15; Ru 2.13 -2.25 -3.12; Ru -2.14 -2.25 -3.12; Ru 2.13 0.39 -3.89; Ru -2.13 0.39 -3.89; Ru 0.00 3.37 -2.93; Ru 2.13 -2.57 3.09; Ru -2.13 -2.57 3.09; Ru 2.11 4.11 -0.04; Ru -2.11 4.11 -0.04; Ru 0.00 -4.48 -1.20; Ru 0.00 -4.64 1.18; Ru -4.26 -1.88 -1.59; Ru 4.26 0.48 2.43; Ru 4.26 0.80 -2.42; Ru -4.26 -2.17 1.49; Ru 4.26 2.66 -0.19; Ru 0.00 1.20 4.90; Ru 0.00 1.52 -4.97; Ru 0.00 -3.71 -3.69; Ru 0.00 -4.02 3.66; Ru 2.13 2.68 4.35; Ru -2.13 2.68 4.35; Ru -2.13 4.58 2.58; Ru 2.13 4.58 2.58; Ru 2.13 3.00 -4.44; Ru -2.13 3.00 -4.44; Ru 2.13 -4.86 -2.60; Ru -2.13 -4.86 -2.60; Ru 4.26 3.07 2.84; Ru -4.26 -1.11 -4.23; Ru -4.26 -1.42 4.18; Ru 4.26 3.38 -2.94; Ru -4.26 -4.48 -1.20; Ru 2.13 -1.50 -5.74; Ru -2.13 -1.50 -5.74; Ru 2.12 -1.82 5.68; Ru -2.13 -1.82 5.68; Ru -4.26 -4.63 1.18; Ru 4.26 1.21 4.93; Ru 0.00 3.81 5.48; Ru 4.26 1.52 -4.99; Ru -4.26 -3.72 -3.69; Ru 2.13 0.80 6.42; Ru -2.13 0.80 6.42; Ru 0.00 -0.70 6.78; Ru 0.00 -0.37 -6.83; Ru 0.00 4.13 -5.54; Ru -4.26 -4.02 3.66; Ru 2.13 1.13 -6.50; Ru -2.13 1.13 -6.50; Ru 2.13 -4.11 -5.19; Ru -2.13 -4.11 -5.19; Ru 0.00 -2.98 -6.29; Ru 0.00 -3.31 6.23; Ru 2.13 -4.43 5.14; Ru -2.13 -4.43 5.15; Ru 0.00 1.93 7.53; Ru 4.26 3.81 5.48; Ru 0.00 2.27 -7.62; Ru -4.26 -0.70 6.79; Ru 2.13 3.41 6.99; Ru -2.13 3.41 6.99; Ru -4.26 -0.37 -6.84; Ru 4.26 4.13 -5.55; Ru -4.26 -2.98 -6.29; Ru -4.26 -3.31 6.24; Ru 2.13 3.73 -7.05; Ru -2.13 3.73 -7.05; Ru 2.13 -1.11 8.28; Ru -2.13 -1.11 8.28; Ru 2.13 -0.78 -8.33; Ru -2.13 -0.78 -8.33; Ru 2.13 -3.37 -7.79; Ru -2.13 -3.37 -7.79; Ru 2.13 -3.71 7.75; Ru -2.13 -3.71 7.75; Ru 4.26 1.92 7.53; Ru 4.26 2.27 -7.62; Ru 0.00 -2.22 -8.89; Ru 0.00 -2.58 8.87; Ru 0.00 4.54 8.08; Ru 0.00 0.02 9.37; Ru 2.13 1.52 9.03; Ru -2.13 1.52 9.03; Ru 0.00 0.39 -9.41; Ru 0.00 4.87 -8.13; Ru 2.13 1.91 -9.15; Ru -2.13 1.90 -9.15; Ru -4.26 -2.22 -8.89; Ru -4.26 -2.58 8.87; Ru 4.26 4.54 8.08; Ru 4.26 0.02 9.37; Ru 4.26 0.39 -9.41; Ru 4.26 4.87 -8.13; Ru 0.00 2.67 10.13; Ru 2.13 4.12 9.57; Ru -2.13 4.12 9.57; Ru 2.13 4.50 -9.55; Ru -2.13 4.50 -9.55; Ru 0.00 3.03 -10.39; Ru 2.13 -0.38 10.80; Ru -2.13 -0.38 10.80; Ru 2.13 -0.15 -10.81; Ru -2.13 -0.15 -10.81; Ru 2.13 -2.96 10.40; Ru -2.13 -2.96 10.40; Ru 2.13 -2.59 -10.50; Ru -2.13 -2.59 -10.50; Ru 4.26 2.67 10.13; Ru 0.00 -4.08 -10.70; Ru 0.00 -4.48 10.66; Ru 4.26 3.03 -10.39; Ru 0.00 -1.85 11.63; Ru 0.00 0.80 11.95; Ru 2.13 2.28 11.75; Ru -2.13 2.28 11.75; Ru -4.26 -4.08 -10.70; Ru -4.26 -4.48 10.66; Ru -4.26 -1.85 11.63; Ru 4.26 0.80 11.95; Ru 2.13 4.72 -11.94; Ru -2.13 4.72 -11.94"}, "run_times": ["relaxations with the learned potential PET-MAD, which propose the guest's sites, 3 runs (96 to 144 atoms): 126 to 197 s each on 16 vCPUs (AMD EPYC).", "r²SCAN relaxation, 5 runs (96 to 144 atoms): 82 to 1,043 s each on 8 vCPUs (AMD EPYC, Intel Xeon).", "r²SCAN single point, with a search for lower electronic states, in the DFT code (96 atoms): 746 s on 8 vCPUs (AMD EPYC).", "r²SCAN single point, with a search for lower electronic states, in the DFT code, 5 runs (96 to 145 atoms): 28 to 241 s each on one H100.", "PBEsol stresses of the perfect crystal, for its lattice, in the DFT code (2 atoms): 13 s on 16 vCPUs (AMD EPYC).", "PBEsol single point, with a search for lower electronic states, in the DFT code, 2 runs (96 atoms): 368 to 406 s each on 8 vCPUs (AMD EPYC).", "RPBE stresses of the perfect crystal, for its lattice, in the DFT code (2 atoms): 13 s on 16 vCPUs (AMD EPYC).", "RPBE single point, with a search for lower electronic states, in the DFT code, 2 runs (96 atoms): 480 to 486 s each on 8 vCPUs (AMD EPYC).", "r²SCAN relaxation, in which at least one calculation stopped for want of memory, 3 runs: 771 to 1,199 s each on 16 vCPUs (AMD EPYC, Intel Xeon).", "r²SCAN relaxation, 2 runs (144 atoms): 586 to 624 s each on 32 vCPUs (AMD EPYC, AMD EPYC 9755).", "r²SCAN relaxation, 7 runs (144 to 145 atoms): 730 to 3,195 s each on 16 vCPUs (AMD EPYC, Intel Xeon).", "r²SCAN single point, with a search for lower electronic states, in the DFT code (144 atoms): 1,340 s on 16 vCPUs (Intel Xeon).", "r²SCAN single point, with a search for lower electronic states, in the DFT code, 7 runs (144 atoms): 356 to 2,665 s each on 32 vCPUs (AMD EPYC, Intel Xeon).", "PBEsol single point, with a search for lower electronic states, in the DFT code (144 atoms): 504 s on 16 vCPUs (AMD EPYC).", "PBEsol single point, with a search for lower electronic states, in the DFT code, 4 runs (144 to 145 atoms): 22 to 44 s each on one H100.", "RPBE single point, with a search for lower electronic states, in the DFT code (144 atoms): 625 s on 16 vCPUs (Intel Xeon).", "RPBE single point, with a search for lower electronic states, in the DFT code, 4 runs (144 to 145 atoms): 24 to 104 s each on one H100.", "r²SCAN relaxation, 3 runs (144 atoms): 35 to 53 s each on one H100."]}